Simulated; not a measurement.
{"material": "Pm-3m TmMg(110) on Cmcm AgCuS(110)", "family": "metals on semiconductors and insulators", "design": {"substrate": "AgCuS", "film": "TmMg", "fit": 1}, "method": "One abrupt interface between two stoichiometric slabs in vacuum, at 0 K, with the film strained to the substrate. Indices are on the axes of each space group's standard setting. Each crystal was relaxed beforehand in r²SCAN+rVV10 in VASP. The learned potential PET-MAD ranked its faces and endings, and with D3 chose the arrangement, and but for magnetic metals and some other magnets set the film's thinning and inner displacements and each slab's far face, which DFT holds as they are. r²SCAN+rVV10 in our DFT code (PAW, 480 eV, dipole correction) relaxed up to 6 Å on each side of the interface, and the same atoms of each slab alone, for up to three pairs of endings. The values are those of the pair with the highest work of separation less the cost of its two cuts, which is the potential's less what the bare slabs gain in DFT. Band edges are those of the unstrained bulk crystals in HSE06, plus any spin–orbit shift from r²SCAN in VASP, lined up by the atoms' potentials in each slab's middle, and followed to the interface along any field there.", "check_against_measurements": {"summary": "The barriers were compared with published measurements on 249 pairs, whatever face was measured and with a pair's two barriers related by its measured gap, and were 0.45 eV off for electrons and 0.53 for holes (root mean square), with the largest misses on wide gaps. Their differences between two substrates under one metal beat predicting none, though for electrons only narrowly without the gaps of over 5 eV, but those between two metals on one substrate didn't: they were 0.44 eV off against 0.38, though 70% of those measured at 0.2 eV or more had the right sign. The works were compared with those of 62 pairs, mostly from liquid drops on ceramics or glass and then raised by 28% (the median by which the solid metals' calculated surface energies exceed their liquids' measured surface tensions), and were 0.76 J/m² too high on average, most of all on nitrides, SiC and diamond, and their differences were worse than predicting none (1.04 against 0.54 J/m²). The dipole is unchecked. Where two metals' barriers were calculated to differ by 0.65 eV or more, the measured difference was typically a third of that, so a ranking of metals is the calculation's, and may not hold in real contacts. The 25 electron barriers that were calculated at 0.6 eV or less, with 1.5 eV or more for holes, were 0.5 eV too low on average. About a fifth of the library was added after this comparison: most of its magnets, ordered alloys and semimetals, every crystal of over 24 atoms, and those with Pr, Nd or a noble gas. Eleven electron barriers with those metals, seven of them Cr's, were then 0.77 eV off, or 0.43 without Cr on BN, which was 2.2 eV too low. Three more were stopped unfinished.", "properties": {"electron barrier": {"bar": "missed, with an error in a change of substrate of 0.63 eV, against a bar of 0.40 and 1.31 for predicting no change", "least_change_taken_as_resolved": "0.65 eV"}, "hole barrier": {"bar": "missed, with an error in a change of substrate of 0.80 eV, against a bar of 0.40 and 1.71 for predicting no change", "least_change_taken_as_resolved": "0.8 eV"}}, "failed": {"a barrier's change between two metals on one substrate": "an error of 0.44 eV, against a bar of 0.40 and 0.38 for predicting no change", "work of separation": "an error in a change of 1.04 J/m², against a bar of 0.45 and 0.54 for predicting no change"}}, "known_limit": "Against measurements of liquid metals on crystals with a gap, this method's works of separation did worse than predicting no change. They are those of ideal, clean faces, and can be many times the measured ones, above all on diamond, SiC and nitrides. Where our DFT code holds a lanthanide's 4f shell in the core, it uses pslibrary's PAW files with an added f projector. That projector was set by agreement with VASP, so a repeat in VASP isn't wholly independent.", "warnings": ["The 4f electrons of Tm are held in the core, as for a trivalent atom, by pslibrary's PAW files with an added f projector that was set by agreement with VASP.", "Nothing tests how far the two crystals would react in time, or whether this interface could be grown. Other faces, endings or oxygen contents can give very different values."], "caution": "Some of these results are doubtful; see the notes after them.", "substrate": {"formula": "AgCuS", "space_group": "Cmcm", "lattice_lengths_A": [3.934, 6.718, 8.112], "face": "(110)", "cells_in_the_ending": 1, "outer_planes_before_relaxing": "Cu, S at 1.1 Å, Ag₂ at 1.8 Å, S at 2.5 Å (the cut goes through a plane of Cu₂, and leaves it partly filled, with Cu)", "on_the_relaxed_bare_face": "each element's outermost atom lies at a depth of 0.0 Å for S, 0.8 Å for Cu and 0.9 Å for Ag", "hse06_gap_eV": 1.13, "r2scan_rvv10_gap_without_spin_orbit_coupling_eV": 0.47, "spin_orbit_coupling_included": true, "bare_ionisation_energy_eV": 5.42, "bare_electron_affinity_eV": 4.29}, "film": {"formula": "TmMg", "space_group": "Pm-3m", "lattice_lengths_A": [3.736, 3.736, 3.736], "face": "(110)", "cells_in_the_ending": 1, "outer_planes_before_relaxing": "TmMg, TmMg at 2.6 Å", "on_the_relaxed_bare_face": "each element's outermost atom lies at a depth of 0.0 Å for Mg and 0.2 Å for Tm", "note": "The lattice lengths are the unstrained crystal's, and the bare levels the strained film's.", "bare_work_function_eV": 3.72}, "fit": "3 cells of TmMg(110) on 2 of AgCuS(110), with [001] along [1-10], in 63.2 Å² and 114 atoms; the film is strained by +4.2% and +2.4% in the plane and −1.8% along its normal", "values": {"electron_barrier_eV": 0.27, "hole_barrier_eV": 0.86, "work_of_separation_J_per_m2": 2.38, "shortest_distance_across_A": 2.56, "interface_dipole_eV": -0.84}, "standard_errors": {}, "definitions": {"electron_barrier_eV": "The substrate's conduction edge less the Fermi level.", "hole_barrier_eV": "The Fermi level less the substrate's valence edge.", "work_of_separation_J_per_m2": "The energy to part the interface into two relaxed slabs, with the film still strained.", "shortest_distance_across_A": "The shortest distance between an atom of the substrate and one of the film.", "interface_dipole_eV": "How far joining raises the film's levels against the substrate's, from where a common vacuum level puts them."}, "search": ["the learned potential PET-MAD, with D3's dispersion, relaxed 32 placings, and has a work of separation of 2.42 J/m² for this one", "AgCuS ends, before relaxing and in one cell of its face, in Cu, S at 1.1 Å, Ag₂ at 1.8 Å, S at 2.5 Å (the cut goes through a plane of Cu₂, and leaves it partly filled, with Cu)", "TmMg ends, before relaxing and in one cell of its face, in TmMg, TmMg at 2.6 Å", "the potential has no spin, and was given Y in place of Tm"], "other_endings": [], "bonding": "shortest distance across 2.56 Å (Mg–Cu, the film's atom first); contacts within 1.17 times their covalent radii and 0.7 Å of both atoms' shortest: Mg–Cu 6.3 per nm² at 2.56–2.61 Å, Mg–Ag 4.8 per nm² at 2.58–2.88 Å, Tm–S 9.5 per nm² at 2.66–2.75 Å, Tm–Cu 4.8 per nm² at 2.97–3.10 Å, Tm–Ag 12.7 per nm² at 3.07–3.24 Å", "structure": {"cell_A": [[3.893, 0.0, 0.0], [0.0, 16.225, 0.0], [0.0, 0.0, 50.4]], "symbols": "Cu S Ag Ag S Cu Cu S Ag Ag S Cu Cu S Ag Ag S Cu Cu S Ag Ag S Cu Cu S Ag Ag S Cu Cu S Ag Ag S Cu Cu S Ag Ag S Cu Cu S Ag Ag S Cu Cu S Ag Ag S Cu Cu S Ag Ag S Cu Cu S Ag Ag S Cu Cu S Ag Ag S Cu Cu S Ag Ag S Cu Cu S Ag Ag S Cu Tm Mg Tm Mg Tm Mg Tm Mg Tm Mg Tm Mg Tm Mg Tm Mg Tm Mg Tm Mg Tm Mg Tm Mg Tm Mg Tm Mg Tm Mg", "substrate_atoms": 84, "positions_from_the_learned_potential_A": [[1.03, 6.07, 7.69], [2.98, 6.09, 8.4], [0.08, 3.97, 9.19], [0.08, 0.08, 9.19], [1.41, 2.03, 9.73], [2.83, 6.08, 10.69], [3.36, 2.03, 10.94], [0.9, 6.08, 11.81], [2.07, 4.02, 12.45], [2.07, 0.04, 12.45], [3.33, 2.03, 13.18], [0.92, 6.08, 14.05], [1.4, 2.03, 14.33], [2.88, 6.08, 15.2], [0.17, 4.06, 15.89], [0.17, 0.0, 15.89], [1.34, 2.03, 16.58], [2.83, 6.08, 17.45], [3.3, 2.03, 17.73], [0.9, 6.08, 18.6], [2.07, 4.06, 19.28], [2.07, 0.0, 19.28], [3.25, 2.03, 19.97], [0.84, 6.08, 20.84], [1.32, 2.03, 21.12], [2.8, 6.08, 21.99], [0.08, 4.06, 22.68], [0.08, 0.0, 22.68], [1.26, 2.03, 23.37], [2.74, 6.08, 24.24], [3.22, 2.03, 24.51], [0.81, 6.08, 25.38], [1.96, 4.13, 26.34], [1.56, 0.26, 25.86], [3.23, 2.09, 26.82], [0.9, 6.3, 27.56], [1.33, 2.08, 28.07], [2.87, 6.3, 28.74], [0.96, 4.5, 29.48], [3.07, 16.12, 28.26], [0.92, 1.45, 30.2], [2.89, 3.1, 30.45], [1.03, 14.18, 7.69], [2.98, 14.2, 8.4], [0.08, 12.08, 9.19], [0.08, 8.19, 9.19], [1.41, 10.14, 9.73], [2.83, 14.19, 10.69], [3.36, 10.14, 10.94], [0.9, 14.2, 11.81], [2.07, 12.13, 12.45], [2.07, 8.15, 12.45], [3.33, 10.14, 13.18], [0.92, 14.2, 14.05], [1.4, 10.14, 14.33], [2.88, 14.2, 15.2], [0.17, 12.17, 15.89], [0.17, 8.11, 15.89], [1.34, 10.14, 16.58], [2.83, 14.2, 17.45], [3.3, 10.14, 17.73], [0.9, 14.2, 18.6], [2.07, 12.17, 19.28], [2.07, 8.11, 19.28], [3.25, 10.14, 19.97], [0.84, 14.2, 20.84], [1.32, 10.14, 21.12], [2.8, 14.2, 21.99], [0.08, 12.17, 22.68], [0.08, 8.11, 22.68], [1.26, 10.14, 23.37], [2.74, 14.2, 24.24], [3.22, 10.14, 24.51], [0.81, 14.2, 25.38], [2.2, 12.19, 26.03], [2.0, 8.18, 25.97], [3.28, 10.1, 26.81], [0.97, 14.06, 27.59], [1.37, 10.19, 27.96], [2.91, 13.6, 28.66], [1.0, 14.87, 30.2], [0.94, 7.92, 29.65], [0.95, 10.88, 30.08], [2.89, 9.47, 30.44], [2.88, 11.55, 42.57], [0.94, 8.85, 42.71], [2.88, 8.85, 40.07], [0.94, 11.56, 40.01], [2.89, 11.56, 37.39], [0.94, 8.86, 37.39], [2.88, 8.86, 34.75], [0.94, 11.59, 34.36], [2.89, 12.43, 31.12], [0.94, 9.08, 32.18], [2.88, 6.14, 42.57], [0.94, 3.44, 42.71], [2.88, 3.45, 40.07], [0.94, 6.15, 40.01], [2.89, 6.15, 37.39], [0.94, 3.45, 37.39], [2.89, 3.42, 34.75], [0.94, 6.14, 34.43], [2.88, 6.22, 31.44], [0.94, 3.5, 32.17], [2.88, 0.73, 42.57], [0.94, 14.26, 42.71], [2.88, 14.26, 40.07], [0.94, 0.74, 40.01], [2.89, 0.74, 37.39], [0.94, 14.26, 37.39], [2.88, 14.24, 35.01], [0.94, 0.72, 34.66], [2.89, 0.55, 31.93], [0.94, 14.35, 32.74]], "relaxed_positions_A": [[1.03, 6.07, 7.69], [2.98, 6.09, 8.4], [0.08, 3.97, 9.19], [0.08, 0.08, 9.19], [1.41, 2.03, 9.73], [2.83, 6.08, 10.69], [3.36, 2.03, 10.94], [0.9, 6.08, 11.81], [2.07, 4.02, 12.45], [2.07, 0.04, 12.45], [3.33, 2.03, 13.18], [0.92, 6.08, 14.05], [1.4, 2.03, 14.33], [2.88, 6.08, 15.2], [0.17, 4.06, 15.89], [0.17, 0.0, 15.89], [1.34, 2.03, 16.58], [2.83, 6.08, 17.45], [3.3, 2.03, 17.73], [0.9, 6.08, 18.6], [2.07, 4.06, 19.28], [2.07, 0.0, 19.28], [3.25, 2.03, 19.97], [0.84, 6.08, 20.84], [1.32, 2.03, 21.12], [2.8, 6.08, 21.99], [0.08, 4.06, 22.68], [0.08, 0.0, 22.68], [1.26, 2.03, 23.37], [2.74, 6.08, 24.24], [3.22, 2.03, 24.51], [0.81, 6.08, 25.38], [2.04, 4.19, 26.41], [1.71, 0.18, 25.91], [3.21, 2.08, 26.8], [0.81, 6.3, 27.58], [1.32, 2.09, 28.09], [2.79, 6.32, 28.71], [0.93, 4.54, 29.58], [3.02, 16.13, 28.43], [0.92, 1.36, 30.19], [2.89, 3.21, 30.64], [1.03, 14.18, 7.69], [2.98, 14.2, 8.4], [0.08, 12.08, 9.19], [0.08, 8.19, 9.19], [1.41, 10.14, 9.73], [2.83, 14.19, 10.69], [3.36, 10.14, 10.94], [0.9, 14.2, 11.81], [2.07, 12.13, 12.45], [2.07, 8.15, 12.45], [3.33, 10.14, 13.18], [0.92, 14.2, 14.05], [1.4, 10.14, 14.33], [2.88, 14.2, 15.2], [0.17, 12.17, 15.89], [0.17, 8.11, 15.89], [1.34, 10.14, 16.58], [2.83, 14.2, 17.45], [3.3, 10.14, 17.73], [0.9, 14.2, 18.6], [2.07, 12.17, 19.28], [2.07, 8.11, 19.28], [3.25, 10.14, 19.97], [0.84, 14.2, 20.84], [1.32, 10.14, 21.12], [2.8, 14.2, 21.99], [0.08, 12.17, 22.68], [0.08, 8.11, 22.68], [1.26, 10.14, 23.37], [2.74, 14.2, 24.24], [3.22, 10.14, 24.51], [0.81, 14.2, 25.38], [2.23, 12.22, 26.09], [2.0, 8.16, 26.0], [3.25, 10.09, 26.81], [0.97, 14.11, 27.61], [1.33, 10.21, 27.97], [2.92, 13.59, 28.61], [1.01, 14.88, 30.23], [0.91, 7.9, 29.76], [0.98, 10.89, 30.11], [2.87, 9.47, 30.65], [2.88, 11.52, 42.56], [0.93, 8.82, 42.7], [2.88, 8.82, 40.06], [0.94, 11.53, 40.0], [2.88, 11.53, 37.38], [0.94, 8.82, 37.38], [2.88, 8.83, 34.87], [0.94, 11.56, 34.44], [2.92, 12.47, 31.02], [0.93, 8.95, 32.31], [2.88, 6.11, 42.56], [0.93, 3.41, 42.7], [2.88, 3.41, 40.06], [0.94, 6.12, 40.0], [2.88, 6.12, 37.38], [0.94, 3.42, 37.38], [2.88, 3.35, 34.79], [0.93, 6.1, 34.45], [2.87, 6.2, 31.44], [0.94, 3.51, 32.27], [2.88, 0.7, 42.56], [0.93, 14.23, 42.7], [2.88, 14.23, 40.06], [0.94, 0.71, 40.0], [2.88, 0.71, 37.38], [0.94, 14.23, 37.38], [2.89, 14.22, 35.03], [0.94, 0.67, 34.66], [2.89, 0.54, 31.93], [0.95, 14.3, 32.74]], "largest_force_eV_per_A": 0.038}, "notes_on_the_results": {"warnings": ["Alone, the slab of AgCuS has states deep in its gap, as a face that isn't fully reconstructed does. Its bare levels, the dipole and the work may therefore be far from a real surface's, and so may the line-up where the crystals hardly bond.", "The joined cell has rearranged, moving an atom of Ag in AgCuS by 3.0 Å and an atom of Tm in TmMg by 1.5 Å, and another search could end elsewhere.", "Alone, the slab of AgCuS has rearranged, moving an atom of Ag by 3.7 Å. Its bare levels are that slab's, and the work is measured against it."]}, "run_times": ["structure search with the learned potential PET-MAD and D3 (114 atoms): 300 s on 16 vCPUs (AMD EPYC).", "r²SCAN+rVV10 potentials and edges of a bulk crystal in our DFT code (6 atoms): 9 s on 16 vCPUs (AMD EPYC).", "HSE06 band edges of a bulk crystal in our DFT code (6 atoms): 13 s on 16 vCPUs (AMD EPYC).", "r²SCAN+rVV10 relaxation of a slab in our DFT code, 3 runs (30 to 114 atoms): 81 to 1,089 s each on 16 vCPUs (Intel Xeon).", "r²SCAN+rVV10 single point of a slab in our DFT code, 3 runs (30 to 114 atoms): 35 to 742 s each on 16 vCPUs (Intel Xeon)."]}